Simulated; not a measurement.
{"series": "Adsorption of the hydrides of Si, P, S and Cl on fluorinated α-Al₂O₃(0001), with 5.1 terminal F and 5.1 bridging F per nm²", "what_changes": "the element", "about": "These values are gathered from the members' own records, and the series may have further members that aren't given here. A pair of members is compared in the methods that have both. The methods disagree on it if two put it in opposite orders, each by more than any stated margin, and it's otherwise too close to tell if one is within that margin. Signs are counted likewise. A percentage is null where the mean size is within the margin. Agreement between methods doesn't show that they're right.", "quantities": [{"quantity": "adsorption energy, in eV", "methods_and_checks": ["Plane-wave PAW DFT, with one adsorbate in a periodic slab's cell. A learned potential proposed the poses, r²SCAN+rVV10 relaxed the best, and the other functionals took its lowest structure, which they relaxed again on metals and left as it was elsewhere, so another form may be lower in them. Each value is for the lowest structure found in which the adsorbate stays whole, counted from the clean slab and the free adsorbate, and is negative for binding. A member that reacted in every start, or in effect in its lowest structure, is missing. Reactions weren't searched for and no barrier was calculated, so a member with no remark on a lower product may be only metastable too. Members can also differ in their cell, as each one's coverage shows, and unlike surfaces in their slab's thickness and in how fully they're ended."], "members": [{"member": "SiH4", "note": "0.7 per nm²; no bond to the surface; its class is unchecked against measurements", "r²SCAN+rVV10": -0.33, "rev-vdW-DF2": -0.25, "RPBE-D3": -0.25, "HSE06-D3": -0.35, "ωB97M-V": -0.35}, {"member": "PH3", "note": "0.7 per nm²; P bonded to the surface's Al at 2.53 Å; its class is unchecked against measurements", "r²SCAN+rVV10": -0.75, "rev-vdW-DF2": -0.63, "RPBE-D3": -0.6, "HSE06-D3": -0.78, "ωB97M-V": -0.69}, {"member": "H2S", "note": "0.7 per nm²; S bonded to the surface's Al at 2.51 Å; its class is unchecked against measurements", "r²SCAN+rVV10": -0.69, "rev-vdW-DF2": -0.58, "RPBE-D3": -0.53, "HSE06-D3": -0.67, "ωB97M-V": -0.64}, {"member": "HCl", "note": "0.7 per nm²; Cl bonded to the surface's Al at 2.49 Å, hydrogen-bonded; its class is unchecked against measurements", "r²SCAN+rVV10": -0.45, "rev-vdW-DF2": -0.34, "RPBE-D3": -0.21, "HSE06-D3": -0.39, "ωB97M-V": -0.37}], "agreement": {"margin": 0.05, "all methods": {"on_each_member's_sign": {"agree": 4, "disagree": 0}, "on_each_pair's_order": {"agree": 4, "disagree": 0, "too_close_to_tell": 2}}, "rev-vdW-DF2 against r²SCAN+rVV10": {"on_each_member's_sign": {"agree": 4, "disagree": 0}, "on_each_pair's_order": {"agree": 5, "disagree": 0, "too_close_to_tell": 1}, "mean_difference": 0.105, "mean_absolute_difference_as_percent_of_the_mean_size": 18.9, "mean_absolute_difference_in_changes_between_members_as_percent_of_their_mean_size": 8.0}, "RPBE-D3 against r²SCAN+rVV10": {"on_each_member's_sign": {"agree": 4, "disagree": 0}, "on_each_pair's_order": {"agree": 5, "disagree": 0, "too_close_to_tell": 1}, "mean_difference": 0.158, "mean_absolute_difference_as_percent_of_the_mean_size": 28.4, "mean_absolute_difference_in_changes_between_members_as_percent_of_their_mean_size": 32.7}, "HSE06-D3 against r²SCAN+rVV10": {"on_each_member's_sign": {"agree": 4, "disagree": 0}, "on_each_pair's_order": {"agree": 5, "disagree": 0, "too_close_to_tell": 1}, "mean_difference": 0.0075, "mean_absolute_difference_as_percent_of_the_mean_size": 5.9, "mean_absolute_difference_in_changes_between_members_as_percent_of_their_mean_size": 20.7}, "ωB97M-V against r²SCAN+rVV10": {"on_each_member's_sign": {"agree": 4, "disagree": 0}, "on_each_pair's_order": {"agree": 4, "disagree": 0, "too_close_to_tell": 2}, "mean_difference": 0.0425, "mean_absolute_difference_as_percent_of_the_mean_size": 9.5, "mean_absolute_difference_in_changes_between_members_as_percent_of_their_mean_size": 20.7}}}]}